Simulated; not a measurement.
{"material": "R-3m RbTbS₂(10-14) on P2₁/c ZnAs₂(010)", "family": "junctions of semiconductors and insulators", "design": {"substrate": "ZnAs2", "film": "RbTbS2", "fit": 1}, "method": "One abrupt interface between two stoichiometric slabs in vacuum, at 0 K, with the film strained to the substrate. Indices are on the axes of each space group's standard setting. Each crystal was relaxed beforehand in r²SCAN+rVV10 in VASP. The learned potential PET-MAD ranked its faces and endings, and with D3 chose the arrangement, and but for magnetic metals and some other magnets set the film's thinning and inner displacements and each slab's far face, which DFT holds as they are. r²SCAN+rVV10 in our DFT code (PAW, 480 eV, dipole correction) relaxed up to 6 Å on each side of the interface, and the same atoms of each slab alone, for up to three pairs of endings. The values are those of the pair with the highest work of separation less the cost of its two cuts, which is the potential's less what the bare slabs gain in DFT. Band edges are those of the unstrained bulk crystals in HSE06, plus any spin–orbit shift from r²SCAN in VASP, lined up by the atoms' potentials in each slab's middle, and followed to the interface along any field there.", "check_against_measurements": {"summary": "The valence offsets were compared with published measurements on 103 pairs, whatever face was measured, and the conduction offsets on 40, many of them derived from measured gaps. They were 0.91 and 0.93 eV off (root mean square). Half of the valence offsets were within 0.38 eV, but 19 missed by over 1 eV, and the worst by 3.9 eV. Sorted afterwards, those with a face that is said to be made neutral by a partly filled plane, or with a warning of a field, did no better than predicting no change, and those with a gap of over 6 eV were about 1.2 eV off. The work and the dipole are unchecked. About a fifth of the library was added after this comparison: most of its magnets, ordered alloys and semimetals, every crystal of over 24 atoms, and those with Pr, Nd or a noble gas.", "properties": {"valence offset": {"bar": "missed, with a mean error in a change of 0.92 eV, against a bar of 0.35 and 1.76 for predicting no change", "least_change_taken_as_resolved": "0.95 eV"}, "conduction offset": {"bar": "missed, with a mean error in a change of 0.70 eV, against a bar of 0.35 and 1.42 for predicting no change", "least_change_taken_as_resolved": "0.95 eV"}}}, "known_limit": "Where our DFT code holds a lanthanide's 4f shell in the core, it uses pslibrary's PAW files with an added f projector. That projector was set by agreement with VASP, so a repeat in VASP isn't wholly independent.", "warnings": ["The 4f electrons of Tb are held in the core, as for a trivalent atom, by pslibrary's PAW files with an added f projector that was set by agreement with VASP.", "Nothing tests how far the two crystals would react in time, or whether this interface could be grown. Other faces, endings or oxygen contents can give very different values."], "caution": "Some of these results are doubtful; see the notes after them.", "substrate": {"formula": "ZnAs2", "space_group": "P2_1/c", "lattice_lengths_A": [9.262, 7.651, 7.978], "face": "(010)", "cells_in_the_ending": 1, "outer_planes_before_relaxing": "As₂, ZnAs at 0.6 Å, Zn₂As₂ at 1.9 Å, ZnAs at 3.1 Å (the cut goes through a plane of As₄, and leaves it partly filled, with As₂)", "on_the_relaxed_bare_face": "each element's outermost atom lies at a depth of 0.0 Å for As and 0.9 Å for Zn", "hse06_gap_eV": 0.88, "r2scan_rvv10_gap_without_spin_orbit_coupling_eV": 0.49, "spin_orbit_coupling_included": true, "bare_ionisation_energy_eV": 5.32, "bare_electron_affinity_eV": 4.44}, "film": {"formula": "RbTbS2", "space_group": "R-3m", "lattice_lengths_A": [4.062, 4.062, 22.829], "face": "(10-14)", "cells_in_the_ending": 1, "outer_planes_before_relaxing": "RbTbS, S at 0.4 Å, RbTbS at 3.1 Å", "on_the_relaxed_bare_face": "each element's outermost atom lies at a depth of 0.0 Å for Rb, 0.1 Å for S and 0.5 Å for Tb", "note": "The lattice lengths are the unstrained crystal's, and the bare levels the strained film's.", "hse06_gap_eV": 3.13, "r2scan_rvv10_gap_without_spin_orbit_coupling_eV": 2.59, "spin_orbit_coupling_included": true, "bare_ionisation_energy_eV": 5.18, "bare_electron_affinity_eV": 2.06}, "fit": "4 cells of RbTbS₂(10-14) on 2 of ZnAs₂(010), with [1-210] along [001], in 144.3 Å² and 256 atoms; the film is strained by +1.2% and −1.8% in the plane and +0.2% along its normal", "values": {"valence_offset_eV": -0.03, "conduction_offset_eV": 2.22, "work_of_separation_J_per_m2": 0.33, "shortest_distance_across_A": 3.08, "interface_dipole_eV": -0.16, "alignment": "between types I and II, as the two valence edges are nearly level"}, "standard_errors": {}, "definitions": {"valence_offset_eV": "The film's valence edge less the substrate's.", "conduction_offset_eV": "The film's conduction edge less the substrate's.", "work_of_separation_J_per_m2": "The energy to part the interface into two relaxed slabs, with the film still strained.", "shortest_distance_across_A": "The shortest distance between an atom of the substrate and one of the film.", "interface_dipole_eV": "How far joining raises the film's levels against the substrate's, from where a common vacuum level puts them."}, "search": ["the learned potential PET-MAD, with D3's dispersion, relaxed 32 placings, and has a work of separation of 0.40 J/m² for this one", "ZnAs₂ ends, before relaxing and in one cell of its face, in As₂, ZnAs at 0.6 Å, Zn₂As₂ at 1.9 Å, ZnAs at 3.1 Å (the cut goes through a plane of As₄, and leaves it partly filled, with As₂)", "RbTbS₂ ends, before relaxing and in one cell of its face, in RbTbS, S at 0.4 Å, RbTbS at 3.1 Å", "the potential has no spin, and was given Y in place of Tb"], "other_endings": [], "bonding": "shortest distance across 3.08 Å (Tb–As, the film's atom first); contacts within 1.17 times their covalent radii and 0.7 Å of both atoms' shortest: Tb–As 2.8 per nm² at 3.08–3.14 Å, Rb–As 1.4 per nm² at 3.78–3.79 Å", "structure": {"cell_A": [[7.978, 0.0, 0.0], [3.982, 18.087, 0.0], [0.0, 0.0, 57.6]], "symbols": "As As As Zn As Zn Zn As Zn As As As As As As Zn As Zn Zn As Zn As As As As As As Zn As Zn Zn As Zn As As As As As As Zn As Zn Zn As Zn As As As As As As Zn As Zn Zn As Zn As As As As As As Zn As Zn Zn As Zn As As As As As As Zn As Zn Zn As Zn As As As As As As Zn As Zn Zn As Zn As As As As As As Zn As Zn Zn As Zn As As As As As As Zn As Zn Zn As Zn As As As As As As Zn As Zn Zn As Zn As As As As As As Zn As Zn Zn As Zn As As As S Rb Tb S S Rb Tb S S Rb Tb S S Rb Tb S S Rb Tb S S Rb Tb S S Rb Tb S S Rb Tb S S Rb Tb S S Rb Tb S S Rb Tb S S Rb Tb S S Rb Tb S S Rb Tb S S Rb Tb S S Rb Tb S S Rb Tb S S Rb Tb S S Rb Tb S S Rb Tb S S Rb Tb S S Rb Tb S S Rb Tb S S Rb Tb S S Rb Tb S S Rb Tb S S Rb Tb S S Rb Tb S", "substrate_atoms": 144, "positions_from_the_learned_potential_A": [[2.82, 2.27, 6.82], [7.13, 2.18, 6.87], [0.96, 3.7, 7.55], [4.98, 3.02, 7.7], [2.99, 0.72, 8.7], [2.97, 8.6, 9.22], [7.02, 8.57, 9.27], [7.01, 0.69, 8.81], [1.01, 3.54, 9.97], [4.98, 3.46, 10.19], [2.96, 2.17, 10.7], [7.02, 2.21, 10.74], [6.96, 6.78, 10.85], [3.03, 6.85, 10.87], [9.0, 5.53, 11.37], [4.97, 5.45, 11.56], [6.98, 8.44, 12.65], [6.98, 0.74, 12.68], [2.99, 0.74, 12.69], [2.99, 8.44, 12.72], [8.97, 5.52, 13.82], [5.0, 5.55, 14.02], [7.0, 6.89, 14.51], [2.98, 6.84, 14.54], [3.0, 2.2, 14.65], [6.96, 2.16, 14.68], [0.98, 3.49, 15.17], [4.99, 3.52, 15.37], [2.99, 0.61, 16.47], [2.99, 8.31, 16.5], [6.98, 8.31, 16.51], [6.98, 0.61, 16.54], [1.0, 3.52, 17.65], [4.97, 3.49, 17.85], [2.97, 2.16, 18.34], [6.99, 2.2, 18.36], [6.97, 6.84, 18.48], [3.01, 6.89, 18.51], [8.98, 5.55, 19.0], [4.98, 5.52, 19.19], [6.98, 8.44, 20.3], [6.98, 0.74, 20.33], [2.99, 0.74, 20.34], [2.99, 8.44, 20.37], [8.97, 5.52, 21.48], [5.0, 5.55, 21.67], [7.0, 6.89, 22.16], [2.98, 6.84, 22.19], [3.0, 2.2, 22.3], [6.96, 2.16, 22.33], [0.98, 3.49, 22.82], [4.99, 3.52, 23.02], [2.99, 0.61, 24.12], [2.99, 8.31, 24.16], [6.98, 8.31, 24.16], [6.98, 0.61, 24.2], [1.02, 3.57, 25.27], [4.96, 3.5, 25.47], [2.94, 2.19, 25.99], [6.99, 2.26, 26.0], [7.04, 6.84, 26.11], [3.15, 6.87, 26.12], [9.09, 5.58, 26.61], [5.09, 5.49, 26.86], [7.1, 8.35, 28.04], [6.82, 0.49, 27.6], [2.87, 0.44, 27.67], [3.16, 8.32, 28.12], [9.14, 5.92, 29.06], [5.2, 5.23, 29.26], [7.03, 6.75, 29.9], [3.32, 6.66, 29.94], [8.8, 11.32, 6.82], [5.14, 11.22, 6.87], [6.94, 12.74, 7.55], [2.99, 12.07, 7.7], [8.97, 9.77, 8.7], [8.95, 17.65, 9.22], [5.02, 17.61, 9.27], [5.01, 9.74, 8.81], [6.99, 12.59, 9.97], [2.99, 12.51, 10.19], [8.94, 11.22, 10.7], [5.03, 11.26, 10.74], [4.96, 15.83, 10.85], [9.01, 15.89, 10.87], [7.0, 14.57, 11.37], [10.95, 14.5, 11.56], [4.98, 17.48, 12.65], [4.98, 9.78, 12.68], [8.97, 9.78, 12.69], [8.97, 17.48, 12.72], [6.97, 14.57, 13.82], [10.97, 14.6, 14.02], [5.0, 15.93, 14.51], [8.96, 15.89, 14.54], [8.98, 11.24, 14.65], [4.96, 11.2, 14.68], [6.96, 12.53, 15.17], [2.99, 12.56, 15.37], [8.97, 9.65, 16.47], [8.97, 17.35, 16.5], [4.98, 17.35, 16.51], [4.98, 9.65, 16.54], [6.98, 12.56, 17.65], [2.98, 12.53, 17.85], [8.95, 11.2, 18.34], [4.99, 11.24, 18.36], [4.97, 15.89, 18.48], [8.99, 15.93, 18.51], [6.99, 14.6, 19.0], [10.96, 14.57, 19.19], [4.98, 17.48, 20.3], [4.98, 9.78, 20.33], [8.97, 9.78, 20.34], [8.97, 17.48, 20.37], [6.97, 14.57, 21.48], [10.97, 14.6, 21.67], [5.0, 15.93, 22.16], [8.96, 15.89, 22.19], [8.98, 11.24, 22.3], [4.96, 11.2, 22.33], [6.96, 12.53, 22.82], [2.99, 12.56, 23.02], [8.97, 9.65, 24.12], [8.97, 17.35, 24.16], [4.98, 17.35, 24.16], [4.98, 9.65, 24.2], [6.99, 12.61, 25.27], [2.97, 12.55, 25.47], [8.95, 11.23, 26.0], [5.03, 11.3, 26.0], [4.83, 15.88, 26.1], [8.91, 15.92, 26.13], [6.89, 14.62, 26.61], [10.85, 14.54, 26.86], [4.81, 17.39, 28.05], [5.09, 9.54, 27.61], [9.14, 9.48, 27.66], [8.85, 17.37, 28.12], [6.8, 14.95, 29.05], [10.8, 14.28, 29.26], [4.67, 15.76, 29.9], [8.93, 15.73, 29.93], [2.03, 3.56, 50.73], [4.03, 9.89, 50.78], [4.02, 5.31, 50.3], [2.03, 7.23, 50.32], [4.02, 5.42, 47.66], [10.01, 11.79, 47.56], [2.03, 7.35, 47.56], [8.01, 9.21, 47.35], [2.03, 7.3, 44.78], [4.02, 4.66, 44.56], [4.02, 9.18, 44.56], [10.01, 11.07, 44.34], [4.02, 9.16, 41.78], [2.03, 6.53, 41.56], [10.01, 11.05, 41.55], [8.01, 3.89, 41.34], [10.0, 11.03, 38.77], [4.02, 8.39, 38.56], [4.02, 3.87, 38.55], [2.03, 5.76, 38.34], [4.0, 3.85, 35.78], [10.0, 10.3, 35.46], [1.99, 5.72, 35.54], [7.97, 7.64, 35.42], [1.93, 5.76, 32.84], [4.05, 3.17, 32.18], [3.93, 7.73, 32.72], [9.89, 9.46, 32.24], [6.02, 3.56, 50.73], [8.02, 9.89, 50.78], [8.01, 5.31, 50.3], [6.02, 7.23, 50.32], [8.01, 5.42, 47.66], [6.02, 11.79, 47.56], [6.02, 7.35, 47.56], [4.02, 9.21, 47.35], [6.02, 7.3, 44.78], [8.01, 4.66, 44.56], [8.01, 9.18, 44.56], [6.02, 11.07, 44.34], [8.01, 9.16, 41.78], [6.02, 6.53, 41.56], [6.02, 11.05, 41.55], [4.03, 3.89, 41.34], [6.02, 11.03, 38.77], [8.01, 8.39, 38.56], [8.01, 3.87, 38.55], [6.02, 5.76, 38.34], [7.99, 3.84, 35.78], [6.0, 10.29, 35.54], [5.98, 5.73, 35.56], [3.96, 7.64, 35.43], [5.92, 5.78, 32.88], [7.98, 3.17, 32.27], [7.88, 7.72, 32.71], [5.91, 9.53, 32.38], [6.02, 12.6, 50.73], [4.03, 0.85, 50.78], [8.01, 14.35, 50.3], [6.02, 16.28, 50.32], [8.01, 14.46, 47.66], [2.03, 2.75, 47.56], [6.01, 16.39, 47.56], [0.04, 0.16, 47.35], [6.01, 16.34, 44.78], [8.01, 13.7, 44.56], [4.03, 0.14, 44.56], [2.03, 2.02, 44.34], [4.03, 0.12, 41.78], [6.01, 15.57, 41.56], [2.03, 2.01, 41.55], [4.02, 12.93, 41.34], [2.03, 1.99, 38.77], [8.01, 17.44, 38.56], [8.01, 12.92, 38.55], [6.02, 14.8, 38.34], [8.04, 12.89, 35.78], [2.05, 1.25, 35.48], [6.05, 14.76, 35.54], [4.07, 16.69, 35.43], [6.11, 14.8, 32.83], [8.04, 12.21, 32.28], [8.12, 16.76, 32.71], [2.14, 0.43, 32.25], [10.01, 12.6, 50.73], [8.02, 0.85, 50.78], [4.02, 14.35, 50.3], [10.01, 16.28, 50.32], [4.02, 14.46, 47.66], [6.02, 2.75, 47.56], [10.0, 16.39, 47.56], [4.03, 0.16, 47.35], [10.0, 16.34, 44.78], [4.02, 13.7, 44.56], [0.04, 0.14, 44.56], [6.02, 2.02, 44.34], [0.04, 0.12, 41.78], [10.0, 15.57, 41.56], [6.02, 2.01, 41.55], [8.01, 12.93, 41.34], [6.02, 1.99, 38.77], [4.02, 17.44, 38.56], [4.02, 12.92, 38.55], [10.0, 14.8, 38.34], [4.04, 12.89, 35.78], [6.02, 1.25, 35.53], [10.04, 14.78, 35.57], [8.04, 16.68, 35.42], [10.09, 14.82, 32.89], [3.99, 12.22, 32.16], [4.11, 16.77, 32.72], [6.12, 0.47, 32.37]], "relaxed_positions_A": [[2.82, 2.27, 6.82], [7.13, 2.18, 6.87], [0.96, 3.7, 7.55], [4.98, 3.02, 7.7], [2.99, 0.72, 8.7], [2.97, 8.6, 9.22], [7.02, 8.57, 9.27], [7.01, 0.69, 8.81], [1.01, 3.54, 9.97], [4.98, 3.46, 10.19], [2.96, 2.17, 10.7], [7.02, 2.21, 10.74], [6.96, 6.78, 10.85], [3.03, 6.85, 10.87], [9.0, 5.53, 11.37], [4.97, 5.45, 11.56], [6.98, 8.44, 12.65], [6.98, 0.74, 12.68], [2.99, 0.74, 12.69], [2.99, 8.44, 12.72], [8.97, 5.52, 13.82], [5.0, 5.55, 14.02], [7.0, 6.89, 14.51], [2.98, 6.84, 14.54], [3.0, 2.2, 14.65], [6.96, 2.16, 14.68], [0.98, 3.49, 15.17], [4.99, 3.52, 15.37], [2.99, 0.61, 16.47], [2.99, 8.31, 16.5], [6.98, 8.31, 16.51], [6.98, 0.61, 16.54], [1.0, 3.52, 17.65], [4.97, 3.49, 17.85], [2.97, 2.16, 18.34], [6.99, 2.2, 18.36], [6.97, 6.84, 18.48], [3.01, 6.89, 18.51], [8.98, 5.55, 19.0], [4.98, 5.52, 19.19], [6.98, 8.44, 20.3], [6.98, 0.74, 20.33], [2.99, 0.74, 20.34], [2.99, 8.44, 20.37], [8.97, 5.52, 21.48], [5.0, 5.55, 21.67], [7.0, 6.89, 22.16], [2.98, 6.84, 22.19], [3.0, 2.2, 22.3], [6.96, 2.16, 22.33], [0.98, 3.49, 22.82], [4.99, 3.52, 23.02], [2.99, 0.61, 24.12], [2.99, 8.31, 24.16], [6.98, 8.31, 24.16], [6.98, 0.61, 24.2], [1.02, 3.54, 25.3], [4.96, 3.5, 25.48], [2.97, 2.16, 26.0], [6.98, 2.23, 26.01], [7.05, 6.84, 26.12], [3.11, 6.89, 26.15], [9.08, 5.57, 26.63], [5.08, 5.51, 26.87], [7.07, 8.31, 28.08], [6.83, 0.46, 27.64], [2.91, 0.4, 27.69], [3.12, 8.29, 28.18], [9.1, 5.89, 29.13], [5.16, 5.19, 29.27], [6.95, 6.71, 29.95], [3.29, 6.61, 29.98], [8.8, 11.32, 6.82], [5.14, 11.22, 6.87], [6.94, 12.74, 7.55], [2.99, 12.07, 7.7], [8.97, 9.77, 8.7], [8.95, 17.65, 9.22], [5.02, 17.61, 9.27], [5.01, 9.74, 8.81], [6.99, 12.59, 9.97], [2.99, 12.51, 10.19], [8.94, 11.22, 10.7], [5.03, 11.26, 10.74], [4.96, 15.83, 10.85], [9.01, 15.89, 10.87], [7.0, 14.57, 11.37], [10.95, 14.5, 11.56], [4.98, 17.48, 12.65], [4.98, 9.78, 12.68], [8.97, 9.78, 12.69], [8.97, 17.48, 12.72], [6.97, 14.57, 13.82], [10.97, 14.6, 14.02], [5.0, 15.93, 14.51], [8.96, 15.89, 14.54], [8.98, 11.24, 14.65], [4.96, 11.2, 14.68], [6.96, 12.53, 15.17], [2.99, 12.56, 15.37], [8.97, 9.65, 16.47], [8.97, 17.35, 16.5], [4.98, 17.35, 16.51], [4.98, 9.65, 16.54], [6.98, 12.56, 17.65], [2.98, 12.53, 17.85], [8.95, 11.2, 18.34], [4.99, 11.24, 18.36], [4.97, 15.89, 18.48], [8.99, 15.93, 18.51], [6.99, 14.6, 19.0], [10.96, 14.57, 19.19], [4.98, 17.48, 20.3], [4.98, 9.78, 20.33], [8.97, 9.78, 20.34], [8.97, 17.48, 20.37], [6.97, 14.57, 21.48], [10.97, 14.6, 21.67], [5.0, 15.93, 22.16], [8.96, 15.89, 22.19], [8.98, 11.24, 22.3], [4.96, 11.2, 22.33], [6.96, 12.53, 22.82], [2.99, 12.56, 23.02], [8.97, 9.65, 24.12], [8.97, 17.35, 24.16], [4.98, 17.35, 24.16], [4.98, 9.65, 24.2], [6.98, 12.59, 25.3], [2.97, 12.54, 25.48], [8.96, 11.21, 26.0], [5.0, 11.27, 26.0], [4.87, 15.9, 26.12], [8.91, 15.92, 26.14], [6.9, 14.62, 26.63], [10.86, 14.55, 26.88], [4.84, 17.37, 28.08], [5.06, 9.5, 27.64], [9.11, 9.45, 27.68], [8.88, 17.32, 28.17], [6.86, 14.93, 29.13], [10.85, 14.24, 29.27], [4.7, 15.73, 29.94], [9.01, 15.69, 29.99], [2.03, 3.55, 50.75], [4.02, 9.88, 50.79], [4.02, 5.3, 50.32], [2.02, 7.22, 50.34], [4.02, 5.41, 47.68], [10.0, 11.78, 47.58], [2.02, 7.34, 47.58], [8.01, 9.2, 47.37], [2.02, 7.29, 44.79], [4.02, 4.65, 44.57], [4.02, 9.17, 44.57], [10.0, 11.06, 44.36], [4.02, 9.15, 41.79], [2.02, 6.52, 41.57], [10.0, 11.04, 41.57], [8.01, 3.88, 41.35], [10.0, 11.02, 38.79], [4.02, 8.38, 38.57], [4.02, 3.86, 38.57], [2.02, 5.75, 38.35], [4.0, 3.85, 35.77], [10.0, 10.31, 35.51], [2.0, 5.72, 35.57], [7.98, 7.66, 35.43], [1.95, 5.78, 32.83], [4.04, 3.18, 32.28], [3.95, 7.76, 32.75], [9.91, 9.48, 32.22], [6.01, 3.55, 50.75], [8.01, 9.88, 50.79], [8.01, 5.3, 50.32], [6.01, 7.22, 50.34], [8.01, 5.41, 47.68], [6.01, 11.78, 47.58], [6.01, 7.34, 47.58], [4.02, 9.2, 47.37], [6.01, 7.29, 44.79], [8.01, 4.65, 44.57], [8.01, 9.17, 44.57], [6.01, 11.06, 44.36], [8.0, 9.15, 41.79], [6.01, 6.52, 41.57], [6.01, 11.04, 41.57], [4.02, 3.88, 41.35], [6.01, 11.02, 38.79], [8.01, 8.38, 38.57], [8.01, 3.86, 38.57], [6.01, 5.75, 38.35], [7.99, 3.84, 35.77], [6.0, 10.31, 35.56], [5.99, 5.73, 35.58], [3.98, 7.65, 35.44], [5.94, 5.79, 32.86], [7.98, 3.18, 32.34], [7.92, 7.74, 32.76], [5.93, 9.55, 32.36], [6.01, 12.59, 50.75], [4.03, 0.84, 50.79], [8.0, 14.34, 50.32], [6.01, 16.27, 50.34], [8.0, 14.45, 47.68], [2.03, 2.74, 47.58], [6.01, 16.38, 47.58], [0.03, 0.15, 47.37], [6.01, 16.33, 44.79], [8.0, 13.69, 44.57], [4.02, 0.13, 44.57], [2.03, 2.01, 44.36], [4.02, 0.11, 41.79], [6.01, 15.56, 41.57], [2.02, 2.0, 41.57], [4.02, 12.92, 41.35], [2.02, 1.98, 38.79], [8.0, 17.43, 38.57], [8.0, 12.91, 38.57], [6.01, 14.79, 38.35], [8.02, 12.89, 35.77], [2.04, 1.27, 35.51], [6.03, 14.76, 35.57], [4.06, 16.7, 35.44], [6.08, 14.82, 32.81], [8.03, 12.22, 32.35], [8.09, 16.78, 32.76], [2.11, 0.45, 32.23], [10.0, 12.59, 50.75], [8.01, 0.84, 50.79], [4.01, 14.34, 50.32], [10.0, 16.27, 50.34], [4.01, 14.45, 47.68], [6.02, 2.74, 47.58], [10.0, 16.38, 47.58], [4.02, 0.15, 47.37], [10.0, 16.33, 44.79], [4.01, 13.69, 44.57], [0.03, 0.13, 44.57], [6.01, 2.01, 44.36], [0.03, 0.11, 41.79], [10.0, 15.56, 41.57], [6.01, 2.0, 41.57], [8.0, 12.92, 41.35], [6.01, 1.98, 38.79], [4.01, 17.43, 38.57], [4.01, 12.91, 38.57], [10.0, 14.79, 38.35], [4.03, 12.89, 35.77], [6.02, 1.26, 35.56], [10.02, 14.77, 35.59], [8.02, 16.7, 35.43], [10.07, 14.83, 32.87], [3.99, 12.23, 32.28], [4.08, 16.8, 32.75], [6.09, 0.49, 32.35]], "largest_force_eV_per_A": 0.074}, "notes_on_the_results": {"warnings": ["ZnAs₂'s bare levels, and so the dipole, are those of its partly filled plane, and may be far from a real surface's. So may the line-up, where the crystals hardly bond."]}, "run_times": ["structure search with the learned potential PET-MAD and D3 (256 atoms): 328 s on 16 vCPUs (AMD EPYC).", "r²SCAN+rVV10 potentials and edges of a bulk crystal in our DFT code, 2 runs (4 to 24 atoms): 5 to 14 s each on 16 vCPUs (AMD EPYC).", "HSE06 band edges of a bulk crystal in our DFT code (24 atoms): 10 s on 60 vCPUs (AMD EPYC).", "HSE06 band edges of a bulk crystal in our DFT code (4 atoms): 20 s on 16 vCPUs (AMD EPYC).", "r²SCAN+rVV10 relaxation of a slab in our DFT code, 3 runs (112 to 256 atoms): 171 to 3,886 s each on 16 vCPUs (Intel Xeon).", "r²SCAN+rVV10 single point of a slab in our DFT code (256 atoms): 711 s on 60 vCPUs (Intel Xeon).", "r²SCAN+rVV10 single point of a slab in our DFT code, 2 runs (112 to 144 atoms): 218 to 343 s each on 16 vCPUs (Intel Xeon)."]}